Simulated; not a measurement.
{"series": "Wet etching by HF₂⁻, with 3 further water molecules: Si–OSiH₃, with OH or H on the centre", "what_changes": "the number of H groups on the centre", "about": "These values are gathered from the members' own records, and the series may have further members that aren't given here. A pair of members is compared in the methods that have both. The methods disagree on it if two put it in opposite orders, each by more than any stated margin, and it's otherwise too close to tell if one is within that margin. Signs are counted likewise. A percentage is null where the mean size is within the margin. Agreement between methods doesn't show that they're right.", "quantities": [{"quantity": "the free-energy barrier at 25 °C, in kJ/mol, as the largest rise from the separate reactants, their complex or an intermediate", "methods_and_checks": ["Each cluster is a free molecule, whose name gives the bond that breaks after a dash, or as atoms 1 and 2 of its SMILES, and one step's rate isn't a film's etch rate. The functionals' values are def2-TZVPD single points by PySCF 2.15.1, in SMD water unless another continuum is named, on B3LYP-D4's structures, which a learned potential proposed, and with B3LYP-D4's vibrations. Any CCSD(T) is Psi4 1.11's DLPNO, with MP2's correction to the basis limit and ωB97M-V's solvation. The separate reactants are the cluster alone, and the etchant with its waters, each at 1 mol/L but for water, which is pure. Every method's barrier is along the path whose top is the lowest found by ωB97M-V, though it may start from a minimum beside that path, and every method's highest free energy is on that same path, which needn't be the lowest by the other methods. These calculations missed their check against measurements. ωB97M-V's barriers are 13 kJ/mol (17%) off on average for molecules in water, and order 49 of 53 clearly different pairs rightly, but its differences are about as far off as the measured ones are large. Against films' etch rates it's 27 kJ/mol (30%) off for Si, Ge and their compounds, and 44 (54%) too low for metals' oxides. It orders only 24 of 35 clear pairs of films rightly, and wrongly makes nitride faster than silica in dilute HF, and Ge slower than Si in H₂O₂."], "members": [{"member": "Si(OH)₃–OSiH₃", "note": "Associative.", "ωB97M-V": 54.3, "PBE0-D3(BJ)": 54.3, "r²SCAN-D4": 41.3, "LC-ωPBE-D3(BJ)": 61.2, "CCSD(T)": 66.5, "ωB97M-V in C-PCM": 50.2}, {"member": "SiH(OH)₂–OSiH₃", "note": "Associative.", "ωB97M-V": 46.1, "PBE0-D3(BJ)": 47.9, "r²SCAN-D4": 36.7, "LC-ωPBE-D3(BJ)": 54.9, "CCSD(T)": 54.5, "ωB97M-V in C-PCM": 44.7}, {"member": "SiH₂(OH)–OSiH₃", "note": "Associative.", "ωB97M-V": 51.1, "PBE0-D3(BJ)": 51.6, "r²SCAN-D4": 46.5, "LC-ωPBE-D3(BJ)": 56.8, "CCSD(T)": 58.3, "ωB97M-V in C-PCM": 48.2}, {"member": "SiH₃–OSiH₃", "note": "Associative.", "ωB97M-V": 70.4, "PBE0-D3(BJ)": 71.3, "r²SCAN-D4": 62.6, "LC-ωPBE-D3(BJ)": 74.0, "CCSD(T)": 82.4, "ωB97M-V in C-PCM": 68.5}], "agreement": {"margin": 4.0, "all methods": {"on_each_member's_sign": {"agree": 4, "disagree": 0}, "on_each_pair's_order": {"agree": 4, "disagree": 1, "too_close_to_tell": 1}}, "PBE0-D3(BJ) against ωB97M-V": {"on_each_member's_sign": {"agree": 4, "disagree": 0}, "on_each_pair's_order": {"agree": 4, "disagree": 0, "too_close_to_tell": 2}, "mean_difference": 0.8, "mean_absolute_difference_as_percent_of_the_mean_size": 1.4, "mean_absolute_difference_in_changes_between_members_as_percent_of_their_mean_size": 7.6}, "r²SCAN-D4 against ωB97M-V": {"on_each_member's_sign": {"agree": 4, "disagree": 0}, "on_each_pair's_order": {"agree": 5, "disagree": 0, "too_close_to_tell": 1}, "mean_difference": -8.7, "mean_absolute_difference_as_percent_of_the_mean_size": 15.7, "mean_absolute_difference_in_changes_between_members_as_percent_of_their_mean_size": 35.2}, "LC-ωPBE-D3(BJ) against ωB97M-V": {"on_each_member's_sign": {"agree": 4, "disagree": 0}, "on_each_pair's_order": {"agree": 4, "disagree": 0, "too_close_to_tell": 2}, "mean_difference": 6.25, "mean_absolute_difference_as_percent_of_the_mean_size": 11.3, "mean_absolute_difference_in_changes_between_members_as_percent_of_their_mean_size": 22.1}, "CCSD(T) against ωB97M-V": {"on_each_member's_sign": {"agree": 4, "disagree": 0}, "on_each_pair's_order": {"agree": 4, "disagree": 0, "too_close_to_tell": 2}, "mean_difference": 9.95, "mean_absolute_difference_as_percent_of_the_mean_size": 17.9, "mean_absolute_difference_in_changes_between_members_as_percent_of_their_mean_size": 24.4}, "ωB97M-V in C-PCM against ωB97M-V": {"on_each_member's_sign": {"agree": 4, "disagree": 0}, "on_each_pair's_order": {"agree": 4, "disagree": 0, "too_close_to_tell": 2}, "mean_difference": -2.57, "mean_absolute_difference_as_percent_of_the_mean_size": 4.6, "mean_absolute_difference_in_changes_between_members_as_percent_of_their_mean_size": 12.0}}}, {"quantity": "the path's highest free energy above the separate reactants at 25 °C, in kJ/mol", "methods_and_checks": ["Each cluster is a free molecule, whose name gives the bond that breaks after a dash, or as atoms 1 and 2 of its SMILES, and one step's rate isn't a film's etch rate. The functionals' values are def2-TZVPD single points by PySCF 2.15.1, in SMD water unless another continuum is named, on B3LYP-D4's structures, which a learned potential proposed, and with B3LYP-D4's vibrations. Any CCSD(T) is Psi4 1.11's DLPNO, with MP2's correction to the basis limit and ωB97M-V's solvation. The separate reactants are the cluster alone, and the etchant with its waters, each at 1 mol/L but for water, which is pure. Every method's barrier is along the path whose top is the lowest found by ωB97M-V, though it may start from a minimum beside that path, and every method's highest free energy is on that same path, which needn't be the lowest by the other methods. These calculations missed their check against measurements. ωB97M-V's barriers are 13 kJ/mol (17%) off on average for molecules in water, and order 49 of 53 clearly different pairs rightly, but its differences are about as far off as the measured ones are large. Against films' etch rates it's 27 kJ/mol (30%) off for Si, Ge and their compounds, and 44 (54%) too low for metals' oxides. It orders only 24 of 35 clear pairs of films rightly, and wrongly makes nitride faster than silica in dilute HF, and Ge slower than Si in H₂O₂."], "members": [{"member": "Si(OH)₃–OSiH₃", "ωB97M-V": 54.3, "PBE0-D3(BJ)": 54.3, "r²SCAN-D4": 41.3, "LC-ωPBE-D3(BJ)": 61.2, "CCSD(T)": 66.5, "ωB97M-V in C-PCM": 50.2}, {"member": "SiH(OH)₂–OSiH₃", "ωB97M-V": 46.1, "PBE0-D3(BJ)": 47.9, "r²SCAN-D4": 36.7, "LC-ωPBE-D3(BJ)": 54.9, "CCSD(T)": 54.5, "ωB97M-V in C-PCM": 44.7}, {"member": "SiH₂(OH)–OSiH₃", "ωB97M-V": 51.1, "PBE0-D3(BJ)": 51.6, "r²SCAN-D4": 46.5, "LC-ωPBE-D3(BJ)": 56.8, "CCSD(T)": 58.3, "ωB97M-V in C-PCM": 48.2}, {"member": "SiH₃–OSiH₃", "ωB97M-V": 70.4, "PBE0-D3(BJ)": 71.3, "r²SCAN-D4": 62.6, "LC-ωPBE-D3(BJ)": 74.0, "CCSD(T)": 82.4, "ωB97M-V in C-PCM": 68.5}], "agreement": {"margin": 4.0, "all methods": {"on_each_member's_sign": {"agree": 4, "disagree": 0}, "on_each_pair's_order": {"agree": 4, "disagree": 1, "too_close_to_tell": 1}}, "PBE0-D3(BJ) against ωB97M-V": {"on_each_member's_sign": {"agree": 4, "disagree": 0}, "on_each_pair's_order": {"agree": 4, "disagree": 0, "too_close_to_tell": 2}, "mean_difference": 0.8, "mean_absolute_difference_as_percent_of_the_mean_size": 1.4, "mean_absolute_difference_in_changes_between_members_as_percent_of_their_mean_size": 7.6}, "r²SCAN-D4 against ωB97M-V": {"on_each_member's_sign": {"agree": 4, "disagree": 0}, "on_each_pair's_order": {"agree": 5, "disagree": 0, "too_close_to_tell": 1}, "mean_difference": -8.7, "mean_absolute_difference_as_percent_of_the_mean_size": 15.7, "mean_absolute_difference_in_changes_between_members_as_percent_of_their_mean_size": 35.2}, "LC-ωPBE-D3(BJ) against ωB97M-V": {"on_each_member's_sign": {"agree": 4, "disagree": 0}, "on_each_pair's_order": {"agree": 4, "disagree": 0, "too_close_to_tell": 2}, "mean_difference": 6.25, "mean_absolute_difference_as_percent_of_the_mean_size": 11.3, "mean_absolute_difference_in_changes_between_members_as_percent_of_their_mean_size": 22.1}, "CCSD(T) against ωB97M-V": {"on_each_member's_sign": {"agree": 4, "disagree": 0}, "on_each_pair's_order": {"agree": 4, "disagree": 0, "too_close_to_tell": 2}, "mean_difference": 9.95, "mean_absolute_difference_as_percent_of_the_mean_size": 17.9, "mean_absolute_difference_in_changes_between_members_as_percent_of_their_mean_size": 24.4}, "ωB97M-V in C-PCM against ωB97M-V": {"on_each_member's_sign": {"agree": 4, "disagree": 0}, "on_each_pair's_order": {"agree": 4, "disagree": 0, "too_close_to_tell": 2}, "mean_difference": -2.57, "mean_absolute_difference_as_percent_of_the_mean_size": 4.6, "mean_absolute_difference_in_changes_between_members_as_percent_of_their_mean_size": 12.0}}}]}